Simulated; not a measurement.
{"formula": "BaSe2F10", "space_group": "C2/c", "property": "lattice thermal conductivity", "of": {"temperature_K": 300}, "method": {"name": "the phonons' Boltzmann equation with three-phonon, four-phonon and isotope scattering, and wave-like tunnelling between branches, on forces from r²SCAN+rVV10", "program": "The DFT code, phono3py 4.13 and FourPhonon 1.3, with our own scripts for the force constants", "known_error": "Our test against measurement left out runs that failed such a check."}, "notes": ["The crystal is taken as perfectly ordered, and any mixing of its elements on one kind of site, as in a solid solution, would usually lower the conductivity, and greatly if their masses differ widely.", "An element's sites are numbered in the order in which the structure lists them.", "Wavevectors q are in the reciprocal axes of the conventional cell.", "The remaining notes are on the crystal's structure and ground state.", "The gap of a halide in r²SCAN+rVV10 is typically 25 to 35% too narrow, by our tests."], "caution": "Some of these results are doubtful; see the notes after them.", "structure": {"cell": {"a": 16.616, "b": 4.703, "c": 10.054, "beta": 112.97}, "sites": [["Ba", "4e", 0, 0.0431, 0.25], ["Se", "8f", 0.1563, 0.4237, 0.5705], ["F", "8f", 0.058, 0.2469, 0.5496], ["F", "8f", 0.0783, 0.4422, 0.8786], ["F", "8f", 0.112, 0.2989, 0.1521], ["F", "8f", 0.1699, 0.0979, 0.4744], ["F", "8f", 0.1985, 0.2433, 0.7399]], "relaxed_in": "r²SCAN+rVV10", "starting_structure": "a guess, made by putting other elements into another crystal's structure, and relaxing or resizing it with learned potentials"}, "values": {"conductivity_W_per_m_K": null}, "ground_state": {"method": "r²SCAN+rVV10", "program": "dft", "energy_above_hull_meV_per_atom": 0, "magnetic_order": "none"}, "notes_on_the_results": {"notes": ["The conductivity isn't settled, since much of the heat would pass by tunnelling between modes, which this method overestimates in a crystal of weakly bound layers, chains or molecules.", "The solution itself came to 0.97 W/(m K), as a mean over directions. That and the figures below may be far off, and count as no values. The force constants were fitted to the forces in 70 randomly displaced supercells, with Born charges found by perturbation theory with r²SCAN.", "By direction, the solution came to 0.73 W/(m K) along a, 1.16 along b and 0.98 along c, and its principal values are 0.73, 1.03 and 1.16. The lowest lies 2° from a. The lowest isn't settled, since much of it is tunnelling between modes, which this method overestimates across weakly bound layers or chains.", "The heat capacity is 2.50 MJ/(m³ K). In displacements as large as classical thermal motion's, the cubic forces are 17% of the harmonic ones. The strongest bonds set that figure, which says little of a loosely held atom. Over all the modes, most of which carry little heat, the phonons' widths are on average 4.7% of their frequencies. Four-phonon collisions make 18% of the scattering of those that carry the heat.", "Half of the heat is carried by phonons below 44 cm⁻¹, and nine tenths below 432, in a spectrum that reaches 660. Half is carried by free paths of over 3.8 nm, in modes that hold 1.8% of the heat capacity. Half is carried by phonons that are faster than 1.5 km/s, and half by those that live longer than 2.3 ps. These medians follow whichever modes still carry the heat, so more scattering can raise them.", "By frequency, in steps of 100 cm⁻¹ from zero, the shares of the heat are 77, 6, 2, 5, 4 and 6%, with 1% above 600. By branch, counted from the lowest at each wavevector, the first 6 carry 18, 19, 14, 10, 4 and 2%, and the other 72 together 33%.", "These are the 8 modes with the largest shares of the heat on this mesh of 270 wavevectors, each with its number of equivalent wavevectors, its frequency, speed and lifetime, and their joint share: branch 3 at q = (0, 0, 1/5), ×2, 22 cm⁻¹, 2.9 km/s, 13 ps, 2.4%; branch 3 at q = (0, 1/9, 0), ×2, 31 cm⁻¹, 3.8 km/s, 5.9 ps, 2.2%; branch 3 at q = (1/3, 0, −1/5), ×2, 25 cm⁻¹, 3.0 km/s, 9.4 ps, 1.9%; branch 4 at q = (0, 1/9, 1/5), ×4, 39 cm⁻¹, 3.3 km/s, 4.1 ps, 1.9%; branch 3 at q = (1/3, 0, 0), ×2, 22 cm⁻¹, 2.8 km/s, 11 ps, 1.8%; branch 2 at q = (0, 1/9, 1/5), ×4, 20 cm⁻¹, 1.9 km/s, 11 ps, 1.6%; branch 1 at q = (1/3, 0, 0), ×2, 11 cm⁻¹, 1.6 km/s, 29 ps, 1.6%; branch 1 at q = (1/3, 0, −1/5), ×2, 11 cm⁻¹, 1.5 km/s, 27 ps, 1.4%. The modes nearest Γ also stand for the longer waves that the mesh misses, so their shares, and those of the lowest frequencies, depend on the mesh. The four-phonon rates are sampled at random, so the lifetime and share of a mode that is scattered mostly that way can be far off.", "It would be 17% higher without four-phonon scattering, the same with one isotope of each element, and the same by relaxation times, which treat every collision as resisting the flow. Tunnelling between modes gives 33% of it, or 0.32 W/(m K), which is left out of the shares of the heat above. Our own correction for the longest sound waves, which phono3py's mesh samples poorly, gives 8% of the conductivity. In grains of 100 nm, whose walls scatter every phonon, it is 0.91 W/(m K), or 94% as much. That includes 0.32 W/(m K) of tunnelling, which was calculated again with the walls' scattering added to the modes' widths. Of the heat in those grains, tunnelling aside, half is carried below 48 cm⁻¹ and nine tenths below 451, and the lowest three branches carry 47%. Tunnelling isn't calculated again for the mean values without four-phonon scattering and with one isotope of each element, but is held at 0.32 W/(m K).", "By the fitted force constants, the lowest optical mode at Γ is 35 cm⁻¹, with 40% of its kinetic energy on Ba, 32% on F (12% on F5 and 11% on F4) and 28% on Se; and the lowest mode of the waves that double the cell, at the zone-boundary point q = (1, 0, 0), is 23 cm⁻¹, moving the atoms mostly along c, with 40% of its kinetic energy on F, 32% on Ba and 28% on Se. Under 40 cm⁻¹ the fit can be off by tens of cm⁻¹, and can hide a weak instability. A mode can be low because its atoms are heavy, so these shares needn't show which atom is held most loosely.", "At 300 K its phonons are strongly damped. Heat then also shifts their frequencies, which is left out, and can change the value by a third or more.", "A separate calculation of its harmonic spectrum, by frozen waves, found no imaginary mode at its own wavevectors."]}, "run_times": {"this_property": ["Drawing of randomly displaced supercells: 3 s on 4 vCPUs (AMD EPYC).", "r²SCAN+rVV10 single point, 74 runs: from 9 s (78 atoms, 4 k-points) to 44 s (130 atoms, 8 k-points) on 16 vCPUs, summing to 23 min.", "r²SCAN DFPT permittivity and Born charges with their ground state (26 atoms, 36 k-points, further k-points of its own for the field's response): 18 s on 16 vCPUs (AMD EPYC).", "phono3py and FourPhonon, phonon Boltzmann transport with three-phonon scattering and randomly sampled four-phonon processes, after a fit of force constants to given forces (26 atoms, 270 three-phonon q-points): 8.9 min on 16 vCPUs (Intel Xeon).", "Together these used 8.7 vCPU-hours."]}}